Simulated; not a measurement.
{"series": "Interstitials at the extrinsic stacking fault on (0 0 0 1) in wurtzite GaN", "what_changes": "the guest", "about": "These values are gathered from the members' own records, and the series may have further members that aren't given here. A pair of members is compared in the methods that have both. The methods disagree on it if two put it in opposite orders, each by more than any stated margin, and it's otherwise too close to tell if one is within that margin. Signs are counted likewise. A percentage is null where the mean size is within the margin. Agreement between methods doesn't show that they're right.", "quantities": [{"quantity": "the segregation energy on the lowest site found in or beside the fault, in eV", "methods_and_checks": ["Each energy is against a site far from the fault, and is negative where the fault binds the guest. The fault is polar: in r²SCAN an electron's potential energy steps by −0.287 eV across it, as the height rises towards the cation face. So a positive guest lies 0.287 eV higher anywhere above the fault, until free carriers screen the step. Its energies are shifted to count from the crystal on the other side, with the repeated cell's own field taken out. Every method takes r²SCAN's step, so they agree more than they otherwise would. r²SCAN relaxed a member in the DFT code, with plane waves and PAW, and any other functional is a single point on that structure, scaled to its own volume but for HSE06 and TASK. No segregation energy has been checked against a measurement."], "members": [{"member": "interstitial H, at a charge of +1", "r2SCAN": 0.008, "HSE06": -0.008, "PBEsol": 0.018}, {"member": "interstitial Li, at a charge of +1", "r2SCAN": -0.25, "HSE06": -0.277, "PBEsol": -0.208}, {"member": "interstitial Cu, at a charge of +1", "r2SCAN": -0.078, "HSE06": -0.103, "PBEsol": -0.067}], "agreement": {"margin": 0.01, "all methods": {"on_each_member's_sign": {"agree": 2, "disagree": 0, "too_close_to_tell": 1}, "on_each_pair's_order": {"agree": 3, "disagree": 0}}, "HSE06 against r2SCAN": {"on_each_member's_sign": {"agree": 2, "disagree": 0, "too_close_to_tell": 1}, "on_each_pair's_order": {"agree": 3, "disagree": 0}, "mean_difference": -0.0227, "mean_absolute_difference_as_percent_of_the_mean_size": 20.2, "mean_absolute_difference_in_changes_between_members_as_percent_of_their_mean_size": 4.3}, "PBEsol against r2SCAN": {"on_each_member's_sign": {"agree": 2, "disagree": 0, "too_close_to_tell": 1}, "on_each_pair's_order": {"agree": 3, "disagree": 0}, "mean_difference": 0.021, "mean_absolute_difference_as_percent_of_the_mean_size": 18.8, "mean_absolute_difference_in_changes_between_members_as_percent_of_their_mean_size": 12.4}}}]}